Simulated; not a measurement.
{"series": "A film of wurtzite AlN (0001), 8 cation planes thick, at the polar bulk's lattice, between O-ended IrO₂(101) electrodes, polarised upwards, with one N moved from the film's outermost layer into the electrode", "what_changes": "the defect's depth, from the bottom", "about": "These values are gathered from the members' own records, and the series may have further members that aren't given here. A pair of members is compared in the methods that have both. The methods disagree on it if two put it in opposite orders, each by more than any stated margin, and it's otherwise too close to tell if one is within that margin. Signs are counted likewise. A percentage is null where the mean size is within the margin. Agreement between methods doesn't show that they're right.", "quantities": [{"quantity": "the energy to make the defect, in eV", "methods_and_checks": ["Each is a shorted, periodic stack at 0 K, relaxed in r²SCAN+rVV10 in VASP from one domain, with interfaces that the learned potential PET-MAD proposed. The other methods are single points on that structure. The electrodes are strained onto the film, by amounts and in cells that can differ between members. An alloy is one ordered arrangement. A stack with an electrode of pure Fe, Co or Ni has collinear spin, and any other has no spin, even if it's magnetic. A defect can trade electrons with the electrodes, and a charged one is then a sheet of charge, which can cost more than a dilute one would. These energies have no measured values to be checked against. Faces of nearly the same energy can have very different barriers, and the search can miss a lower one. Between HfO₂, Hf₀.₅Zr₀.₅O₂ and ZrO₂ on one electrode, beyond the usual shift between those films, 30% of the barriers differed by over 0.25 eV (14% of their mean), and the worst by 2.5 eV, which can reverse the change on switching. So such a difference may come from the face that was found, and not from the film or electrode."], "members": [{"member": "at the bottom face", "note": "There is one in 50 Å², and the emptied site is -0.5 Å above the bottom cation plane, the atom is -4.5 Å above the bottom cation plane and it has taken the site of one of the electrode's O, so the energy is that of an exchange, and not of an interstitial. It has doubts on a distorted electrode and large moves of the atoms near its defect. ", "r²SCAN+rVV10": -1.86, "PBEsol": -1.73, "LDA": -1.71, "RPBE": -1.81}, {"member": "at the top face", "note": "There is one in 50 Å², and the emptied site is 16.7 Å above the bottom cation plane, the atom is 21.8 Å above the bottom cation plane and it has taken the site of one of the electrode's O, so the energy is that of an exchange, and not of an interstitial. It has doubts on a distorted electrode and large moves of the atoms near its defect. ", "r²SCAN+rVV10": -1.5, "PBEsol": -1.52, "LDA": -1.51, "RPBE": -1.53}], "agreement": {"margin": 0.05, "all methods": {"on_each_member's_sign": {"agree": 2, "disagree": 0}, "on_each_pair's_order": {"agree": 1, "disagree": 0}}, "PBEsol against r²SCAN+rVV10": {"on_each_member's_sign": {"agree": 2, "disagree": 0}, "on_each_pair's_order": {"agree": 1, "disagree": 0}, "mean_difference": 0.055, "mean_absolute_difference_as_percent_of_the_mean_size": 4.5, "mean_absolute_difference_in_changes_between_members_as_percent_of_their_mean_size": 41.7}, "LDA against r²SCAN+rVV10": {"on_each_member's_sign": {"agree": 2, "disagree": 0}, "on_each_pair's_order": {"agree": 1, "disagree": 0}, "mean_difference": 0.07, "mean_absolute_difference_as_percent_of_the_mean_size": 4.8, "mean_absolute_difference_in_changes_between_members_as_percent_of_their_mean_size": 44.4}, "RPBE against r²SCAN+rVV10": {"on_each_member's_sign": {"agree": 2, "disagree": 0}, "on_each_pair's_order": {"agree": 1, "disagree": 0}, "mean_difference": 0.01, "mean_absolute_difference_as_percent_of_the_mean_size": 2.4, "mean_absolute_difference_in_changes_between_members_as_percent_of_their_mean_size": 22.2}}}]}